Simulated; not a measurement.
{"series": "added HX (6.8 per nm²), on amorphous Si₂N₂O with 1.7 NH₂, 3.4 OH and 3.4 NH per nm²", "what_changes": "the halogen X", "about": "These values are gathered from the members' own records, and the series may have further members that aren't given here. A pair of members is compared in the methods that have both. The methods disagree on it if two put it in opposite orders, each by more than any stated margin, and it's otherwise too close to tell if one is within that margin. Signs are counted likewise. A percentage is null where the mean size is within the margin. Agreement between methods doesn't show that they're right.", "quantities": [{"quantity": "the mean energy of HX(g) → HX(surface, split or whole), in eV"}, {"quantity": "the rise of the vacuum level over the slab's inside, in eV", "methods_and_checks": ["r²SCAN+rVV10, on the lowest structures that a search on learned potentials and DFT's relaxations found. A mean or a change counts from the starting surface. RPBE, rev-vdW-DF2 and HSE06 are single points on the r²SCAN+rVV10 structures and lattice, and of those only rev-vdW-DF2 has dispersion. The cell keeps the untreated lattice, so a modified layer can be strained. Energies have no zero-point, thermal or spin–orbit terms, and none is a barrier. These values haven't been checked against measurements. A rebuilt layer's shift of levels depends on the structure that its search ended in, which all the methods share. In 76 such layers a second search moved it by a mean 22% (0.24 eV) in r²SCAN+rVV10, and by up to 2 eV, with a change of sign. It moved 78 plain overlayers' shifts by a mean 4%, and seven of those by 0.05 to 0.5 eV."]}, {"quantity": "the energy to take off SiX₄(g), in eV", "methods_and_checks": ["r²SCAN+rVV10. Each value is one local removal from the lowest structure that a search found, with ligands from within 5 Å. What stays behind was only relaxed, so a value is an upper bound, and can jump by several eV between members with the atom that was within reach and how well its hole heals. All the methods share those structures, so their agreement doesn't make such a jump a trend in etching. None has been checked against a measurement. RPBE, rev-vdW-DF2 and HSE06 are single points on the r²SCAN+rVV10 structures and lattice, and of those only rev-vdW-DF2 has dispersion. The cell keeps the untreated lattice, so a modified layer can be strained. Energies have no zero-point, thermal or spin–orbit terms, and none is a barrier."]}, {"quantity": "the energy to take off NH₃(g), in eV", "methods_and_checks": ["r²SCAN+rVV10. Each value is one local removal from the lowest structure that a search found, with ligands from within 5 Å. What stays behind was only relaxed, so a value is an upper bound, and can jump by several eV between members with the atom that was within reach and how well its hole heals. All the methods share those structures, so their agreement doesn't make such a jump a trend in etching. None has been checked against a measurement. RPBE, rev-vdW-DF2 and HSE06 are single points on the r²SCAN+rVV10 structures and lattice, and of those only rev-vdW-DF2 has dispersion. The cell keeps the untreated lattice, so a modified layer can be strained. Energies have no zero-point, thermal or spin–orbit terms, and none is a barrier."], "agreement": {"margin": 0.03, "all methods": {"on_each_pair's_order": {"agree": 1, "disagree": 0}}, "RPBE against r²SCAN+rVV10": {"on_each_pair's_order": {"agree": 1, "disagree": 0}, "mean_difference": -0.415, "mean_absolute_difference_as_percent_of_the_mean_size": 36.9}, "rev-vdW-DF2 against r²SCAN+rVV10": {"on_each_pair's_order": {"agree": 1, "disagree": 0}, "mean_difference": -0.04, "mean_absolute_difference_as_percent_of_the_mean_size": 3.6}, "HSE06 against r²SCAN+rVV10": {"on_each_pair's_order": {"agree": 1, "disagree": 0}, "mean_absolute_difference_as_percent_of_the_mean_size": 15.1}}}, {"quantity": "the energy to take off H₂O(g), in eV", "methods_and_checks": ["r²SCAN+rVV10. Each value is one local removal from the lowest structure that a search found, with ligands from within 5 Å. What stays behind was only relaxed, so a value is an upper bound, and can jump by several eV between members with the atom that was within reach and how well its hole heals. All the methods share those structures, so their agreement doesn't make such a jump a trend in etching. None has been checked against a measurement. RPBE, rev-vdW-DF2 and HSE06 are single points on the r²SCAN+rVV10 structures and lattice, and of those only rev-vdW-DF2 has dispersion. The cell keeps the untreated lattice, so a modified layer can be strained. Energies have no zero-point, thermal or spin–orbit terms, and none is a barrier."]}]}